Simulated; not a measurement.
{"property": "local vibrational modes of a defect", "host": "4H-SiC", "formula": "SiC", "defect": "Al on a site of Si paired with an interstitial H", "symbol": "Al_Si–H_i", "charge": "0", "space_group_of_the_host": "P6_3mc", "series": ["Local modes of an interstitial H paired with another defect, in 4H-SiC", "Local modes of Al_Si–H_i in 4H-SiC, by charge", "Local modes of Al_Si–H_i(0) across hosts"], "method": "Every value is calculated by DFT, and not measured, in the plane-wave PAW program VASP 6.6.1, and is in the meta-GGA r²SCAN unless it's under another method's name. The cell has 96 sites, on the lattice of r²SCAN in our DFT code, with one mean-value k-point, a cutoff of 500 eV and the PAW files Al, C_GW_new, H_GW and Si. Each run began with a rough one in PBEsol. The form and spin that it starts from were the lowest at this charge in HSE06, in a search of many sites, shapes and spins in our DFT code, on an earlier build, in which this charge is stable for some Fermi levels. That leaves out states whose carrier spreads into the host's bands. Such a search misses a lower form in about 4% of cases. r²SCAN relaxed that start, and moved each light atom (H#2 and Al#1) by ±0.02 Å along three axes. The other force constants began as the perfect supercell's in r²SCAN, with guessed springs for new bonds. Those that a local mode needs were then calculated, by further moves along it, until at least 95% of it lay along calculated moves. That analysis is by our own code. To compare methods, the screened hybrid HSE06 and the GGAs PBEsol and RPBE were each set to relax the defect in that cell, and to move it there along the highest of those modes, up to three (only the highest of a degenerate set), allowing for a small change in their shape. All keep that one lattice. Each method's own would change its values. A stretch's anharmonic levels solve Schrödinger's equation on r²SCAN's curve along that mode alone. That leaves out its coupling to bends, rotation and the neighbours' own motion, which matters most for H between two atoms or in a strong hydrogen bond. There is no dispersion term, spin–orbit coupling, temperature or zero-point expansion of the lattice.", "lab_check": "For modes of H, r²SCAN passed a check against 43 measured lines, mostly stretches, in Si, Ge, III–V and II–VI compounds and oxides. Taking the anharmonic fundamental where one is given, it was 3.3% off on average and 12% at worst, and its changes between defects in one host were 15% off, with the right sign in all 61 that were over 3%. Ten of those stretches have only a harmonic value, which was 5% too high on average. With the same anharmonic shifts, HSE06 was about 4% off (mostly too high), PBEsol 6% (mostly too low) and RPBE 3%. For modes of heavier atoms, r²SCAN passed a check against 45 measured lines in semiconductors, with none in an oxide. It found no mode for one. Its harmonic values of the rest were 2.0% off on average and 9% at worst, and its changes between defects in one host were 8% off, with the right sign in 269 of the 270 that were over 3%. HSE06 was about 2% off, and PBEsol and RPBE 3 to 4% too low. Over both H and heavier atoms, 45 isotope shifts were 4.6% off. Most of the measured lines were read in abstracts, reviews and tables, and no mode in a gap of the host's bands was among them.", "known_error": "In 95 defects in oxides, nitrides and other crystals with wide gaps, a cell of about twice this size changed local modes by 0.5% on average and 2.6% at most, but for one that relaxed otherwise. A 2×2×2 k-mesh changed those of about 120 defects by 0.2% on average and 3% at most. Harder PAW files at 950 eV changed 115 defects' modes by 0.5% on average and 7% at most. Moving every atom changed three defects' by at most 0.2%. A mode near a band's edge can count as local in one cell and not in another, and one can be missed if it's weakly localised, above all in a gap, or if it lies mostly on a displaced neighbour. Under 1,000 cm⁻¹ HSE06's values, which come from its forces, are now and then rough. ", "definitions": "A local mode here lies outside the perfect crystal's phonon bands (over 1% above their top, or in a gap and 2.5% clear of them), and has at least 30% of its kinetic energy on the light atoms and their neighbours. The defect's other atoms may have modes of their own, which are given apart, and only where they were calculated and lie over 2% above the bands. The point group is that of the atoms within about 3 Å of the defect, to 0.05 Å. Modes that it makes degenerate are given as one, at their mean, since the cell's shape and its k-points can split them, and can lower the point group too. Wavenumbers are harmonic unless they're called anharmonic, and are for each element's commonest isotope. Whether a mode shows in infrared absorption or Raman scattering isn't calculated. A light atom's force constants and own wavenumbers are with every other atom held, along its three principal axes, and aren't lines of a spectrum. Its quartiles are those of the wavenumbers among which its kinetic energy along that axis is shared once all atoms move. Inside the host's bands these are rough, since they rest mostly on the perfect crystal's force constants, and are no sharp lines. A small v is a vacancy.", "notes": ["PBEsol has no values, as by our test it relaxed to another structure, or put the unpaired electrons elsewhere."], "structure_in_r²SCAN": {"shape": "One Al lies 0.44 Å from a 4-fold site of Si, with 1 H at 1.71 Å and 3 C at 1.90 to 1.94 Å. One H lies between the sites, with 1 C at 1.10 Å. Those two atoms are 1.71 Å apart.", "point_group": "Cs", "atoms_Å": {"Al#1": "0.000 0.000 0.000", "H#2": "0.604 0.349 1.558", "C#3": "0.102 0.055 2.489", "C#4": "0.048 -1.881 -0.244", "C#5": "-1.606 0.983 -0.250", "C#6": "1.669 0.962 -0.229", "C#7": "0.050 0.025 -2.681"}, "largest_force_left_eV/Å": 0.009}, "electrons_in_r²SCAN": {"net_spin_μB": 0, "least_gap_within_one_spin_at_the_k_point_eV": 3.08, "energies_of_other_net_spins_above_it_unrelaxed_eV": {"2 μB": 3.06}}, "top_of_the_host's_phonon_bands_in_r²SCAN": "956 cm⁻¹, from the force constants of a perfect cell of 160 sites. Those lack the long-range field of the longest longitudinal optical waves, which may lie higher, or in a gap. Without that field a gap among the optical bands can also close, and a mode in it then isn't listed.", "local_modes": [{"r²SCAN_wavenumber_cm⁻¹": 2976, "degeneracy": 1, "lies": "211% above the host's phonon bands", "motion": "It mainly stretches C#3–H#2.", "shares_of_its_kinetic_energy": {"H#2": 0.93, "C#3": 0.07}, "moves_for_a_longest_of_1": {"H#2": "0.34 0.20 -0.92", "C#3": "-0.04 -0.02 0.06"}, "changes_of_bonds_with_those_moves": {"H#2–C#3": 1.07, "Al#1–H#2": -0.68}, "direction_of_H#2's_move": "23° from the c axis", "isotopes_in_r²SCAN": [{"change": "D in place of H at H#2", "wavenumber_cm⁻¹": 2177, "shift_cm⁻¹": -799.6, "ratio_of_H's_to_D's": 1.367}, {"change": "¹³C in place of ¹²C at C#3", "wavenumber_cm⁻¹": 2969, "shift_cm⁻¹": -7.5}], "anharmonic_in_r²SCAN": {"fundamental_cm⁻¹": "not given, as the stretch pulls on the neighbours too hard for one coordinate to describe it, which makes its harmonic value rough too", "change_in_C#3–H#2_in_Å_and_energy_in_eV": ["-0.278 2.155", "-0.139 0.396", "0.000 0.000", "0.139 0.229", "0.278 0.713", "0.417 1.268"]}, "by_method_cm⁻¹": {"r²SCAN": 2976, "HSE06": 2971, "RPBE": 2800}, "methods'_range_as_%_of_their_mean": 6.0}, {"r²SCAN_wavenumber_cm⁻¹": 1321, "degeneracy": 1, "lies": "38% above the host's phonon bands", "motion": "H#2 moves across its bond to C#3: a bend, or wag.", "shares_of_its_kinetic_energy": {"H#2": 0.88, "C#3": 0.09, "Al#1": 0.03}, "moves_for_a_longest_of_1": {"H#2": "0.77 0.45 0.46", "C#3": "-0.06 -0.04 0.06"}, "changes_of_bonds_with_those_moves": {"H#2–C#3": 0.16, "Al#1–H#2": 0.82}, "direction_of_H#2's_move": "62° from the c axis", "isotopes_in_r²SCAN": [{"change": "D in place of H at H#2", "wavenumber_cm⁻¹": 1003, "shift_cm⁻¹": -317.9, "ratio_of_H's_to_D's": 1.317}, {"change": "¹³C in place of ¹²C at C#3", "wavenumber_cm⁻¹": 1316, "shift_cm⁻¹": -4.3}], "by_method_cm⁻¹": {"r²SCAN": 1321, "HSE06": 1347, "RPBE": 1381}, "methods'_range_as_%_of_their_mean": 4.5}, {"r²SCAN_wavenumber_cm⁻¹": 721, "degeneracy": 1, "lies": "in the gap between the host's phonon bands, from 627 to 740 cm⁻¹", "motion": "It's mostly a motion of other atoms, with under a tenth of its kinetic energy on H#2 and Al#1.", "shares_of_its_kinetic_energy": {"C#7": 0.4, "C#6": 0.21, "C#5": 0.05, "C#4": 0.04}, "moves_for_a_longest_of_1": {"Al#1": "-0.07 -0.04 0.09", "H#2": "-0.02 0.00 0.08", "C#3": "0.02 0.02 0.14", "C#4": "0.02 -0.31 -0.13", "C#5": "-0.27 0.17 -0.12", "C#6": "0.53 0.30 -0.40", "C#7": "-0.16 -0.06 0.98"}, "changes_of_bonds_with_those_moves": {"Al#1–C#4": 0.3, "Al#1–C#5": 0.3, "Al#1–C#6": 0.74}, "by_method_cm⁻¹": {"r²SCAN": 721, "HSE06": 727, "RPBE": 718}, "methods'_range_as_%_of_their_mean": 1.3}, {"r²SCAN_wavenumber_cm⁻¹": 683, "degeneracy": 1, "lies": "in the gap between the host's phonon bands, from 627 to 740 cm⁻¹", "motion": "H#2 moves across its bond to C#3: a bend, or wag.", "shares_of_its_kinetic_energy": {"H#2": 0.52}, "moves_for_a_longest_of_1": {"H#2": "-0.50 0.86 0.00", "C#4": "0.00 0.04 0.03", "C#5": "-0.03 0.03 -0.04"}, "direction_of_H#2's_move": "90° from the c axis", "isotopes_in_r²SCAN": [{"change": "D in place of H at H#2", "no_value": "It then mixes with other modes, or no longer counts as local."}]}], "light_atoms_in_r²SCAN": [{"atom": "H#2", "neighbours_Å": {"C#3": 1.098, "Al#1": 1.707}, "angle_between_them_°": 124, "principal_axes": [{"axis": "-0.33 -0.19 0.92", "force_constant_eV/Å²": 30.8, "own_wavenumber_cm⁻¹": 2881, "quartiles_cm⁻¹": [2980, 2980, 2980]}, {"axis": "-0.80 -0.46 -0.39", "force_constant_eV/Å²": 5.78, "own_wavenumber_cm⁻¹": 1249, "quartiles_cm⁻¹": [1320, 1320, 1320]}, {"axis": "-0.50 0.86 0.00", "force_constant_eV/Å²": 1.49, "own_wavenumber_cm⁻¹": 634, "quartiles_cm⁻¹": [580, 680, 680]}], "harmonic_zero_point_energy_saved_by_D_meV": 84}, {"atom": "Al#1", "neighbours_Å": {"H#2": 1.707, "C#4": 1.897, "C#5": 1.899, "C#6": 1.94}, "principal_axes": [{"axis": "-0.47 0.88 0.01", "force_constant_eV/Å²": 27.0, "own_wavenumber_cm⁻¹": 522, "quartiles_cm⁻¹": [280, 380, 590]}, {"axis": "0.86 0.46 0.21", "force_constant_eV/Å²": 24.9, "own_wavenumber_cm⁻¹": 501, "quartiles_cm⁻¹": [290, 380, 540]}, {"axis": "0.18 0.10 -0.98", "force_constant_eV/Å²": 8.6, "own_wavenumber_cm⁻¹": 294, "quartiles_cm⁻¹": [120, 120, 120]}]}], "bonds_by_method_Å": {"H#2–C#3": {"r²SCAN": 1.098, "HSE06": 1.1, "RPBE": 1.111}, "Al#1–H#2": {"r²SCAN": 1.707, "HSE06": 1.718, "RPBE": 1.717}}, "host_crystal": {"primitive_cell_Å": ["3.0779 0.0000 0.0000", "-1.5390 2.6655 0.0000", "0.0000 0.0000 10.0772"], "supercell_matrices": {"96 sites": [[4, 2, 0], [-2, 2, 0], [1, 2, 1]]}}, "run_times": ["r²SCAN relaxation, force constants and local modes, in VASP, in the small cell (97 atoms): 5,560 s on 16 vCPUs (AMD EPYC).", "HSE06 relaxation and displacements, in VASP, in the small cell (97 atoms): 1,472 s on 32 vCPUs (AMD EPYC).", "PBEsol relaxation and displacements, in VASP, in the small cell (97 atoms): 316 s on 16 vCPUs (AMD EPYC).", "RPBE relaxation and displacements, in VASP, in the small cell (97 atoms): 251 s on 16 vCPUs (AMD EPYC).", "r²SCAN single point at another spin, in VASP, in the small cell (97 atoms): 142 s on 16 vCPUs (AMD EPYC)."]}